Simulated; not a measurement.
{"material": "Pnma NiSi(001) on R-3m BaNiF₆(11-20)", "family": "metals on semiconductors and insulators", "design": {"substrate": "BaNiF6", "film": "NiSi", "fit": 1}, "method": "One abrupt interface between two stoichiometric slabs in vacuum, at 0 K, with the film strained to the substrate. Indices are on the axes of each space group's standard setting. Each crystal was relaxed beforehand in r²SCAN+rVV10 in VASP. The learned potential PET-MAD ranked its faces and endings, and with D3 chose the arrangement, and but for magnetic metals and some other magnets set the film's thinning and inner displacements and each slab's far face, which DFT holds as they are. r²SCAN+rVV10 in our DFT code (PAW, 480 eV, dipole correction) relaxed up to 6 Å on each side of the interface, and the same atoms of each slab alone, for up to three pairs of endings. The values are those of the pair with the highest work of separation less the cost of its two cuts, which is the potential's less what the bare slabs gain in DFT. Band edges are those of the unstrained bulk crystals in HSE06, plus any spin–orbit shift from r²SCAN in VASP, lined up by the atoms' potentials in each slab's middle, and followed to the interface along any field there.", "check_against_measurements": {"summary": "The barriers were compared with published measurements on 249 pairs, whatever face was measured and with a pair's two barriers related by its measured gap, and were 0.45 eV off for electrons and 0.53 for holes (root mean square), with the largest misses on wide gaps. Their differences between two substrates under one metal beat predicting none, though for electrons only narrowly without the gaps of over 5 eV, but those between two metals on one substrate didn't: they were 0.44 eV off against 0.38, though 70% of those measured at 0.2 eV or more had the right sign. The works were compared with those of 62 pairs, mostly from liquid drops on ceramics or glass and then raised by 28% (the median by which the solid metals' calculated surface energies exceed their liquids' measured surface tensions), and were 0.76 J/m² too high on average, most of all on nitrides, SiC and diamond, and their differences were worse than predicting none (1.04 against 0.54 J/m²). The dipole is unchecked. Where two metals' barriers were calculated to differ by 0.65 eV or more, the measured difference was typically a third of that, so a ranking of metals is the calculation's, and may not hold in real contacts. The 25 electron barriers that were calculated at 0.6 eV or less, with 1.5 eV or more for holes, were 0.5 eV too low on average. About a fifth of the library was added after this comparison: most of its magnets, ordered alloys and semimetals, every crystal of over 24 atoms, and those with Pr, Nd or a noble gas. Eleven electron barriers with those metals, seven of them Cr's, were then 0.77 eV off, or 0.43 without Cr on BN, which was 2.2 eV too low. Three more were stopped unfinished.", "properties": {"electron barrier": {"bar": "missed, with an error in a change of substrate of 0.63 eV, against a bar of 0.40 and 1.31 for predicting no change", "least_change_taken_as_resolved": "0.65 eV"}, "hole barrier": {"bar": "missed, with an error in a change of substrate of 0.80 eV, against a bar of 0.40 and 1.71 for predicting no change", "least_change_taken_as_resolved": "0.8 eV"}}, "failed": {"a barrier's change between two metals on one substrate": "an error of 0.44 eV, against a bar of 0.40 and 0.38 for predicting no change", "work of separation": "an error in a change of 1.04 J/m², against a bar of 0.45 and 0.54 for predicting no change"}}, "known_limit": "Against measurements of liquid metals on crystals with a gap, this method's works of separation did worse than predicting no change. They are those of ideal, clean faces, and can be many times the measured ones, above all on diamond, SiC and nitrides.", "warnings": ["Nothing tests how far the two crystals would react in time, or whether this interface could be grown. Other faces, endings or oxygen contents can give very different values."], "caution": "Some of these results are doubtful; see the notes after them.", "substrate": {"formula": "BaNiF6", "space_group": "R-3m", "lattice_lengths_A": [7.248, 7.248, 6.913], "face": "(11-20)", "cells_in_the_ending": 1, "outer_planes_before_relaxing": "F₂, BaNiF₂ at 1.2 Å, F₂ at 2.5 Å", "on_the_relaxed_bare_face": "each element's outermost atom lies at a depth of 0.0 Å for F, 1.3 Å for Ni and 1.4 Å for Ba", "hse06_gap_eV": 3.98, "r2scan_rvv10_gap_without_spin_orbit_coupling_eV": 2.13, "spin_orbit_coupling_included": true, "bare_ionisation_energy_eV": 10.59, "bare_electron_affinity_eV": 6.61}, "film": {"formula": "NiSi", "space_group": "Pnma", "lattice_lengths_A": [5.109, 3.329, 5.567], "face": "(001)", "cells_in_the_ending": 1, "outer_planes_before_relaxing": "Si, Ni at 0.6 Å, Ni at 1.3 Å, Si at 1.9 Å", "on_the_relaxed_bare_face": "each element's outermost atom lies at a depth of 0.0 Å for Si and 0.6 Å for Ni", "note": "The lattice lengths are the unstrained crystal's, and the bare levels the strained film's.", "bare_work_function_eV": 4.61}, "fit": "5 cells of NiSi(001) on 3 of BaNiF₆(11-20), with [110] along [1-102], in 86.8 Å² and 220 atoms; the film is strained by +2.2% and −0.1% in the plane and −1.0% along its normal", "values": {"electron_barrier_eV": 0.51, "hole_barrier_eV": 3.47, "work_of_separation_J_per_m2": 2.3, "shortest_distance_across_A": 1.61, "interface_dipole_eV": -2.52}, "standard_errors": {"electron_barrier_eV": 0.2, "hole_barrier_eV": 0.2, "interface_dipole_eV": 0.2}, "definitions": {"electron_barrier_eV": "The substrate's conduction edge less the Fermi level.", "hole_barrier_eV": "The Fermi level less the substrate's valence edge.", "work_of_separation_J_per_m2": "The energy to part the interface into two relaxed slabs, with the film still strained.", "shortest_distance_across_A": "The shortest distance between an atom of the substrate and one of the film.", "interface_dipole_eV": "How far joining raises the film's levels against the substrate's, from where a common vacuum level puts them.", "standard_errors": "Rough allowances for tied endings, a field in a slab, charge in r²SCAN's bands or a semimetal's gap on the k-mesh. They aren't statistical, and leave out the method's own error."}, "search": ["the learned potential PET-MAD, with D3's dispersion, relaxed 32 placings, and has a work of separation of 2.48 J/m² for this one", "BaNiF₆ ends, before relaxing and in one cell of its face, in F₂, BaNiF₂ at 1.2 Å, F₂ at 2.5 Å", "NiSi ends, before relaxing and in one cell of its face, in Si, Ni at 0.6 Å, Ni at 1.3 Å, Si at 1.9 Å"], "other_endings": [], "bonding": "shortest distance across 1.61 Å (Si–F, the film's atom first); contacts within 1.17 times their covalent radii and 0.7 Å of both atoms' shortest: Si–F 5.8 per nm² at 1.61–1.71 Å, Ni–F 2.3 per nm² at 1.99–2.10 Å", "structure": {"cell_A": [[-1.442, 6.056, 0.0], [-12.889, -6.056, 0.0], [0.0, 0.0, 44.8]], "symbols": "F F Ba Ni F F F F F F Ba Ni F F F F F F Ba Ni F F F F F F Ba Ni F F F F F F Ba Ni F F F F F F Ba Ni F F F F F F Ba Ni F F F F F F Ba Ni F F F F F F Ba Ni F F F F F F Ba Ni F F F F F F Ba Ni F F F F F F Ba Ni F F F F F F Ba Ni F F F F F F Ba Ni F F F F F F Ba Ni F F F F Si Ni Ni Si Si Ni Ni Si Si Ni Ni Si Si Ni Ni Si Si Ni Ni Si Si Ni Ni Si Si Ni Ni Si Si Ni Ni Si Si Ni Ni Si Si Ni Ni Si Si Ni Ni Si Si Ni Ni Si Si Ni Ni Si Si Ni Ni Si Si Ni Ni Si Si Ni Ni Si Si Ni Ni Si Si Ni Ni Si Si Ni Ni Si Si Ni Ni Si Si Ni Ni Si Si Ni Ni Si Si Ni Ni Si Si Ni Ni Si Si Ni Ni Si", "substrate_atoms": 120, "positions_from_the_learned_potential_A": [[-5.35, -2.38, 6.56], [-9.02, 2.41, 6.59], [-9.55, 0.01, 7.94], [-6.44, -3.02, 7.79], [-7.11, 1.43, 7.75], [-7.22, -1.41, 7.79], [-8.99, 2.43, 9.08], [-5.31, -2.43, 9.05], [-6.05, 0.59, 10.28], [-8.3, -0.57, 10.29], [-8.83, -3.02, 11.49], [-7.17, 0.0, 11.53], [-6.42, -1.61, 11.51], [-7.91, 1.62, 11.52], [-8.3, -0.58, 12.76], [-6.03, 0.58, 12.76], [-5.31, -2.44, 13.91], [-9.02, 2.44, 13.91], [-9.55, -0.0, 15.15], [-7.89, 3.03, 15.15], [-7.15, 1.41, 15.15], [-7.19, -1.41, 15.15], [-9.02, 2.44, 16.39], [-5.31, -2.44, 16.39], [-6.03, 0.58, 17.53], [-8.3, -0.58, 17.53], [-8.86, -3.01, 18.61], [-7.16, -0.01, 18.77], [-6.37, -1.61, 18.82], [-7.95, 1.59, 18.87], [-8.25, -0.67, 20.07], [-6.02, 0.63, 20.01], [-6.92, 3.43, 21.73], [-7.77, -3.44, 22.28], [-9.65, 0.01, 22.13], [-7.64, 2.6, 23.12], [-7.11, 0.73, 22.76], [-6.78, -1.36, 24.33], [-8.45, 1.9, 24.62], [-6.01, 2.9, 24.25], [-2.02, 3.67, 6.56], [-4.24, 2.41, 6.59], [-4.78, 0.01, 7.94], [-3.11, 3.03, 7.79], [-2.33, 1.43, 7.75], [-3.89, 4.64, 7.79], [-4.21, 2.43, 9.08], [-1.97, 3.63, 9.05], [-1.27, 0.59, 10.28], [-3.52, -0.57, 10.29], [-5.5, 3.03, 11.49], [-2.39, 0.0, 11.53], [-3.09, 4.45, 11.51], [-3.13, 1.62, 11.52], [-3.53, -0.58, 12.76], [-1.25, 0.58, 12.76], [-1.97, 3.61, 13.91], [-4.25, 2.44, 13.91], [-4.78, -0.0, 15.15], [-3.11, 3.03, 15.15], [-2.37, 1.41, 15.15], [-3.85, 4.65, 15.15], [-4.25, 2.44, 16.39], [-1.97, 3.61, 16.39], [-1.25, 0.58, 17.53], [-3.53, -0.58, 17.53], [-5.47, 2.99, 18.62], [-2.36, -0.04, 18.75], [-3.03, 4.41, 18.71], [-3.16, 1.55, 18.89], [-3.44, -0.76, 20.01], [-1.24, 0.56, 20.02], [-1.96, 3.73, 21.38], [-4.44, 2.43, 21.56], [-4.73, -0.18, 22.05], [-3.16, 2.97, 22.68], [-2.45, 1.34, 22.72], [-3.93, 4.57, 22.97], [-4.53, 1.04, 24.42], [-2.09, 3.48, 24.27], [-10.13, -2.38, 6.56], [-12.35, -3.64, 6.59], [-12.89, -6.05, 7.94], [-11.22, -3.02, 7.79], [-10.44, -4.63, 7.75], [-12.0, -1.41, 7.79], [-12.33, -3.63, 9.08], [-10.08, -2.43, 9.05], [-10.82, 0.59, 10.28], [-13.08, -0.57, 10.29], [-0.72, 3.03, 11.49], [-11.94, 0.0, 11.53], [-11.2, -1.61, 11.51], [-11.25, -4.44, 11.52], [-13.08, -0.58, 12.76], [-10.81, 0.58, 12.76], [-10.08, -2.44, 13.91], [-12.36, -3.61, 13.91], [-14.33, -0.0, 15.15], [-11.22, -3.03, 15.15], [-10.48, -4.65, 15.15], [-11.96, -1.41, 15.15], [-12.36, -3.61, 16.39], [-10.08, -2.44, 16.39], [-10.81, 0.58, 17.53], [-13.08, -0.58, 17.53], [-0.72, 3.02, 18.75], [-11.94, 0.01, 18.77], [-11.16, -1.59, 18.83], [-11.28, -4.44, 18.8], [-13.03, -0.61, 20.06], [-10.81, 0.68, 20.01], [-10.13, -2.53, 21.47], [-12.56, -3.6, 21.45], [-0.01, 0.01, 22.18], [-11.28, -3.05, 22.74], [-10.57, -4.71, 22.81], [-11.85, -1.36, 22.93], [-12.3, -3.5, 24.24], [-9.68, -2.55, 24.19], [-3.28, -0.07, 38.24], [-3.21, 2.19, 37.85], [-5.11, 4.04, 37.19], [-5.12, 1.72, 36.73], [-2.62, 1.61, 35.71], [-2.61, -0.73, 35.18], [-4.49, 1.1, 34.51], [-4.51, 3.45, 33.92], [-3.26, -0.09, 33.02], [-3.29, 2.26, 32.44], [-5.15, 4.08, 31.75], [-5.13, 1.73, 31.18], [-2.65, 1.61, 30.29], [-2.62, -0.74, 29.7], [-4.48, 1.1, 29.06], [-4.52, 3.41, 28.46], [-3.23, -0.08, 27.56], [-3.45, 2.11, 26.95], [-4.91, 4.11, 26.34], [-5.35, 1.92, 25.53], [-5.57, -2.49, 38.24], [-5.5, -0.23, 37.85], [-7.4, 1.62, 37.19], [-7.41, -0.7, 36.73], [-4.91, -0.81, 35.71], [-6.34, 2.9, 35.18], [-6.78, -1.32, 34.51], [-6.8, 1.03, 33.92], [-5.55, -2.51, 33.02], [-5.58, -0.16, 32.44], [-7.44, 1.66, 31.75], [-7.42, -0.7, 31.18], [-4.93, -0.79, 30.27], [-6.36, 2.92, 29.66], [-6.72, -1.33, 29.0], [-6.77, 1.03, 28.43], [-5.55, -2.46, 27.33], [-5.45, -0.05, 26.98], [-7.49, 1.41, 26.29], [-7.18, -0.87, 25.82], [-9.3, 1.14, 38.24], [-7.79, -2.66, 37.85], [-9.69, -0.8, 37.19], [-9.7, -3.13, 36.73], [-7.2, -3.23, 35.71], [-8.63, 0.48, 35.18], [-9.07, -3.74, 34.51], [-9.09, -1.39, 33.92], [-9.28, 1.12, 33.02], [-7.87, -2.58, 32.44], [-9.73, -0.76, 31.75], [-9.71, -3.12, 31.18], [-7.22, -3.18, 30.27], [-8.62, 0.53, 29.74], [-9.1, -3.71, 29.08], [-9.04, -1.39, 28.55], [-9.25, 1.18, 27.66], [-7.91, -2.66, 27.05], [-9.4, -0.65, 26.44], [-9.8, -2.8, 25.81], [-11.59, -1.28, 38.24], [-11.52, 0.98, 37.85], [-11.98, -3.22, 37.19], [-11.99, -5.55, 36.73], [-10.93, 0.4, 35.71], [-10.92, -1.94, 35.18], [-12.8, -0.11, 34.51], [-11.38, -3.81, 33.92], [-11.57, -1.3, 33.02], [-11.6, 1.05, 32.44], [-12.02, -3.19, 31.75], [-11.99, -5.54, 31.18], [-10.95, 0.42, 30.26], [-10.96, -1.91, 29.64], [-12.74, -0.07, 28.91], [-11.39, -3.77, 28.38], [-11.48, -1.21, 27.25], [-11.4, 1.27, 26.9], [-12.01, -3.32, 26.24], [-11.96, -5.6, 26.43], [-0.99, 2.35, 38.24], [-13.81, -1.45, 37.85], [-1.38, 0.41, 37.19], [-2.83, 4.14, 36.73], [-13.22, -2.02, 35.71], [-13.21, -4.36, 35.18], [-2.2, 3.52, 34.51], [-0.78, -0.18, 33.92], [-0.97, 2.33, 33.02], [-13.89, -1.37, 32.44], [-1.42, 0.45, 31.75], [-2.84, 4.15, 31.18], [-13.25, -2.0, 30.21], [-13.22, -4.37, 29.66], [-2.21, 3.41, 29.01], [-0.71, -0.31, 28.53], [-1.12, 2.16, 27.38], [-13.8, -1.59, 27.07], [-1.34, 0.07, 26.36], [-2.67, 3.87, 25.79]], "relaxed_positions_A": [[-5.35, -2.38, 6.56], [-9.02, 2.41, 6.59], [-9.55, 0.01, 7.94], [-6.44, -3.02, 7.79], [-7.11, 1.43, 7.75], [-7.22, -1.41, 7.79], [-8.99, 2.43, 9.08], [-5.31, -2.43, 9.05], [-6.05, 0.59, 10.28], [-8.3, -0.57, 10.29], [-8.83, -3.02, 11.49], [-7.17, 0.0, 11.53], [-6.42, -1.61, 11.51], [-7.91, 1.62, 11.52], [-8.3, -0.58, 12.76], [-6.03, 0.58, 12.76], [-5.31, -2.44, 13.91], [-9.02, 2.44, 13.91], [-9.55, 0.0, 15.15], [-7.89, 3.03, 15.15], [-7.15, 1.41, 15.15], [-7.19, -1.41, 15.15], [-9.02, 2.44, 16.39], [-5.31, -2.44, 16.39], [-6.03, 0.58, 17.53], [-8.3, -0.58, 17.53], [-8.86, -3.0, 18.72], [-7.17, -0.01, 18.78], [-6.39, -1.64, 18.81], [-7.96, 1.61, 18.85], [-8.29, -0.66, 20.07], [-6.03, 0.61, 20.0], [-7.11, 3.47, 21.68], [-7.86, -3.47, 22.35], [-9.67, -0.01, 22.17], [-7.68, 2.57, 23.09], [-7.14, 0.69, 22.67], [-6.81, -1.32, 24.33], [-8.39, 1.82, 24.59], [-5.98, 2.89, 24.29], [-2.02, 3.67, 6.56], [-4.24, 2.41, 6.59], [-4.78, 0.01, 7.94], [-3.11, 3.03, 7.79], [-2.33, 1.43, 7.75], [-3.89, 4.64, 7.79], [-4.21, 2.43, 9.08], [-1.97, 3.63, 9.05], [-1.27, 0.59, 10.28], [-3.52, -0.57, 10.29], [-5.5, 3.03, 11.49], [-2.39, 0.0, 11.53], [-3.09, 4.45, 11.51], [-3.13, 1.62, 11.52], [-3.53, -0.58, 12.76], [-1.25, 0.58, 12.76], [-1.97, 3.61, 13.91], [-4.25, 2.44, 13.91], [-4.78, 0.0, 15.15], [-3.11, 3.03, 15.15], [-2.37, 1.41, 15.15], [-3.85, 4.65, 15.15], [-4.25, 2.44, 16.39], [-1.97, 3.61, 16.39], [-1.25, 0.58, 17.53], [-3.53, -0.58, 17.53], [-5.51, 2.98, 18.68], [-2.36, -0.05, 18.76], [-3.05, 4.37, 18.74], [-3.13, 1.58, 18.92], [-3.49, -0.74, 19.96], [-1.18, 0.5, 19.97], [-1.61, 3.69, 21.52], [-4.84, 2.36, 21.88], [-4.75, -0.22, 22.07], [-3.19, 3.01, 21.96], [-2.52, 1.34, 22.09], [-3.81, 4.67, 22.35], [-4.44, 1.05, 24.41], [-2.19, 3.61, 24.3], [-10.13, -2.38, 6.56], [-12.35, -3.64, 6.59], [-12.89, -6.05, 7.94], [-11.22, -3.02, 7.79], [-10.44, -4.63, 7.75], [-12.0, -1.41, 7.79], [-12.33, -3.63, 9.08], [-10.08, -2.43, 9.05], [-10.82, 0.59, 10.28], [-13.08, -0.57, 10.29], [-0.72, 3.03, 11.49], [-11.94, 0.0, 11.53], [-11.2, -1.61, 11.51], [-11.25, -4.44, 11.52], [-13.08, -0.58, 12.76], [-10.81, 0.58, 12.76], [-10.08, -2.44, 13.91], [-12.36, -3.61, 13.91], [-14.33, 0.0, 15.15], [-11.22, -3.03, 15.15], [-10.48, -4.65, 15.15], [-11.96, -1.41, 15.15], [-12.36, -3.61, 16.39], [-10.08, -2.44, 16.39], [-10.81, 0.58, 17.53], [-13.08, -0.58, 17.53], [-0.68, 3.02, 18.85], [-11.94, 0.02, 18.77], [-11.16, -1.59, 18.83], [-11.25, -4.42, 18.75], [-13.02, -0.57, 20.06], [-10.79, 0.69, 20.02], [-10.12, -2.51, 21.44], [-12.41, -3.75, 21.27], [-0.05, 0.06, 22.24], [-11.28, -3.07, 22.7], [-10.53, -4.71, 22.82], [-11.91, -1.39, 22.85], [-12.32, -3.53, 24.2], [-9.67, -2.47, 24.23], [-3.27, -0.04, 38.28], [-3.2, 2.21, 37.9], [-5.1, 4.07, 37.23], [-5.11, 1.75, 36.77], [-2.61, 1.64, 35.75], [-2.6, -0.7, 35.22], [-4.48, 1.13, 34.55], [-4.5, 3.48, 33.97], [-3.25, -0.07, 33.06], [-3.28, 2.29, 32.49], [-5.14, 4.11, 31.79], [-5.12, 1.75, 31.22], [-2.64, 1.65, 30.32], [-2.62, -0.72, 29.74], [-4.48, 1.12, 29.09], [-4.51, 3.42, 28.5], [-3.22, -0.04, 27.58], [-3.47, 2.14, 26.97], [-4.91, 4.14, 26.39], [-5.29, 1.9, 25.51], [-5.56, -2.46, 38.28], [-5.49, -0.21, 37.9], [-7.39, 1.65, 37.23], [-7.4, -0.68, 36.77], [-4.9, -0.79, 35.75], [-6.33, 2.93, 35.22], [-6.77, -1.29, 34.55], [-6.79, 1.06, 33.97], [-5.54, -2.49, 33.06], [-5.57, -0.13, 32.49], [-7.43, 1.68, 31.79], [-7.41, -0.67, 31.22], [-4.93, -0.77, 30.32], [-6.36, 2.93, 29.69], [-6.71, -1.31, 29.04], [-6.75, 1.04, 28.45], [-5.56, -2.44, 27.34], [-5.41, -0.01, 26.99], [-7.45, 1.41, 26.3], [-7.13, -0.88, 25.85], [-9.29, 1.17, 38.28], [-7.78, -2.63, 37.9], [-9.68, -0.78, 37.23], [-9.69, -3.1, 36.77], [-7.19, -3.21, 35.75], [-8.62, 0.51, 35.22], [-9.06, -3.72, 34.55], [-9.08, -1.36, 33.97], [-9.27, 1.15, 33.06], [-7.86, -2.56, 32.49], [-9.72, -0.74, 31.79], [-9.7, -3.09, 31.22], [-7.22, -3.15, 30.31], [-8.59, 0.57, 29.76], [-9.09, -3.68, 29.1], [-9.04, -1.36, 28.59], [-9.22, 1.24, 27.66], [-7.93, -2.61, 27.07], [-9.38, -0.61, 26.49], [-9.81, -2.77, 25.82], [-11.58, -1.25, 38.28], [-11.51, 1.0, 37.9], [-11.97, -3.2, 37.23], [-11.98, -5.52, 36.77], [-10.92, 0.43, 35.75], [-10.91, -1.92, 35.22], [-12.79, -0.08, 34.55], [-11.37, -3.79, 33.97], [-11.56, -1.28, 33.06], [-11.59, 1.08, 32.49], [-12.01, -3.16, 31.79], [-11.99, -5.51, 31.22], [-10.95, 0.45, 30.3], [-10.96, -1.91, 29.67], [-12.72, -0.05, 28.95], [-11.38, -3.76, 28.4], [-11.48, -1.18, 27.25], [-11.37, 1.3, 26.92], [-12.0, -3.29, 26.26], [-11.92, -5.58, 26.38], [-0.98, 2.38, 38.28], [-13.8, -1.42, 37.9], [-1.37, 0.44, 37.23], [-2.82, 4.17, 36.77], [-13.21, -2.0, 35.75], [-13.2, -4.34, 35.22], [-2.19, 3.55, 34.55], [-0.77, -0.15, 33.97], [-0.96, 2.36, 33.06], [-13.88, -1.34, 32.49], [-1.41, 0.47, 31.79], [-2.83, 4.17, 31.22], [-13.25, -1.96, 30.26], [-13.19, -4.33, 29.68], [-2.2, 3.45, 29.05], [-0.7, -0.26, 28.57], [-1.12, 2.21, 27.38], [-13.8, -1.54, 27.1], [-1.34, 0.1, 26.42], [-2.66, 3.9, 25.82]], "largest_force_eV_per_A": 0.032}, "notes_on_the_results": {"warnings": ["The Fermi level has reached r²SCAN's own conduction band, whose carriers hold it back, so the barriers are less sure. The edges are read just behind the relaxed atoms.", "The joined cell has rearranged, moving an atom of F in BaNiF₆ by 2.0 Å, and another search could end elsewhere.", "The crystals have begun to react or mix, and the values include that. These atoms have lost at least half of their shortest bonds to their own crystal, and are bonded to the other: 3 F of BaNiF₆ (from Ni to Si)."]}, "run_times": ["structure search with the learned potential PET-MAD and D3 (220 atoms): 760 s on 16 vCPUs (AMD EPYC).", "r²SCAN+rVV10 potentials and edges of a bulk crystal in our DFT code (8 atoms): 6 s on 16 vCPUs (AMD EPYC).", "HSE06 band edges of a bulk crystal in our DFT code (8 atoms): 9 s on 16 vCPUs (AMD EPYC).", "r²SCAN+rVV10 relaxation of a slab in our DFT code, 3 runs (100 to 220 atoms): 242 to 2,952 s each on 16 vCPUs (Intel Xeon).", "r²SCAN+rVV10 single point of a slab in our DFT code, 3 runs (100 to 220 atoms): 115 to 692 s each on 16 vCPUs (Intel Xeon)."]}